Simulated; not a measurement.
{"property": "ideal tensile strength", "host": "ZrN", "host_structure": "rock-salt", "load": "tension along [2 1 1]", "series": ["Ideal strengths of rock-salt ZrN", "The ideal strength of rock-salt crystals in tension along [2 1 1]"], "definition": "The crystal is stretched along [2 1 1], which is z, with its atoms and the other five stresses relaxed. The x axis is along [0 1 -1]. The ideal strength is the first peak of the true stress against the engineering strain, along a path that keeps the cell's periodicity and the symmetry that the load leaves. It is an upper bound for a crystal with no defects, and real ones usually fail far below it.", "method": "r²SCAN, PBEsol and RPBE each relaxed the crystal and followed its own path, in VASP 6.6.1 (a patched build), in a cell of 2 atoms with 5,832 k-points and Methfessel–Paxton smearing of 0.2 eV. All values are from plane waves to 600 eV and the PAW datasets Zr_sv_GW and N_GW_new. Stresses were corrected for the basis's Pulay stress. An optimiser of ours relaxed whatever the load's symmetry leaves free, until what was left should change the stress by about 1% or 0.02 GPa, though a point, even the peak, can be some 6% high where the crystal is about to give way. The highest point was then nudged, within that symmetry, and relaxed again more tightly. A fall of under 2% or 0.12 GPa isn't counted as a peak. The peak is the highest calculated point, so its strain can be off by half a step, and its stress can be about 2% low. The runs had no spin, and at the highest stress a start from parallel moments found no lower state. r²SCAN's path was tested near its highest stress, and further back if it was unstable there. The test took the phonons by finite displacements (Phonopy), at the 16 wavevectors of a supercell of 32 atoms with 160 k-points, and long waves in every direction from the elastic constants under that stress. It misses instabilities at other wavevectors, and any that has healed by that strain. Wavevectors are in the conventional cell's reciprocal vectors. There is no spin–orbit coupling, zero-point motion or temperature.", "known_errors": "On the cases calculated so far, the main method missed its check against published measurements, most of them taken from abstracts or at second hand: the limit in tension should be at least the strength of the best whiskers, nanowires and sheets, and was 2.4 times that at the median of 31 axes. But it was over 10% below in 5, mostly fcc metals along [1 1 0], whose measurements are themselves doubtful. Over all, the order was right in 84% of the pairs whose measurements differ by over 30%. In a sample of cases, a finer k-mesh with less smearing moved most peaks by under 1%, but several metals' by up to 7%. Where a curve pauses, the mesh can also decide whether that pause counts as the first peak, and so change the value severalfold. Single points in a second code, our DFT code, on the same structures gave most peak stresses within 2%, and all over 1 GPa within 6%. A metal's first slope is less certain than its peak. ", "peak_stress_GPa": {"r2SCAN": 35.1, "PBEsol": 37.0, "RPBE": 30.5}, "agreement": "The methods span 6.5 GPa, or 19% of their mean size.", "strain_at_the_peak_percent": {"r2SCAN": 16.0, "PBEsol": 17.5, "RPBE": 15.0}, "how_the_path_ends": {"r2SCAN, PBEsol and RPBE": "The stress passes through a smooth peak."}, "earlier_instability": "In r²SCAN no tested phonon or long wave is clearly unstable at a strain of 15.0%, where the stress is 100% of its highest.", "peak_stress_over_modulus_under_this_load_r2SCAN": 0.098, "unstrained_crystal": {"space_group": "Fm-3m (225)", "conventional_cell_to_which_the_indices_refer": {"r2SCAN": {"a_ang": 4.586}, "PBEsol": {"a_ang": 4.553}, "RPBE": {"a_ang": 4.619}}, "modulus_under_this_load_from_the_elastic_constants_r2SCAN_GPa": 357, "the_same_from_a_parabola_through_the_path's_first_three_points_r2SCAN_GPa": 358, "structure_r2SCAN": {"cell_ang": [[0.0, 2.648, 1.872], [-1.621, 0.0, 2.808], [1.621, 0.0, 2.808]], "atoms_ang": ["Zr 0.000 0.000 0.000", "N 0.000 1.324 3.744"]}}, "path_r2SCAN": {"columns": ["strain_percent", "stress_GPa", "energy_meV_per_atom", "volume_change_percent", "strain_along_x_percent", "strain_along_y_percent", "the_Zr–N_bond_that_stretches_most_ang"], "rows": ["0.0 | 0.0 | 0.0 | 0.0 | 0.0 | 0.0 | 2.293", "1.0 | 3.54 | 1.3 | 0.5 | -0.2 | -0.3 | 2.303", "2.5 | 8.72 | 8.2 | 1.2 | -0.5 | -0.8 | 2.32", "5.0 | 16.8 | 31.8 | 2.4 | -1.0 | -1.5 | 2.35", "7.5 | 23.8 | 68.9 | 3.7 | -1.5 | -2.1 | 2.385", "10.0 | 29.4 | 117.1 | 5.0 | -1.9 | -2.7 | 2.426", "12.5 | 33.0 | 173.0 | 6.3 | -2.3 | -3.3 | 2.476", "15.0 | 35.1 | 233.6 | 7.8 | -2.7 | -3.7 | 2.53", "16.0 | 35.1 | 258.3 | 8.3 | -2.8 | -3.9 | 2.555", "17.5 | 34.9 | 295.1 | 9.2 | -3.1 | -4.1 | 2.592", "20.0 | 32.9 | 354.6 | 10.8 | -3.4 | -4.4 | 2.661"]}, "tests_of_stability_r2SCAN": {"columns": ["strain_percent", "lowest_phonon", "stiffness_of_the_softest_long_wave_GPa"], "rows": ["15.0 | 1.66 THz at q = (1, 0, 0) | 15.0"]}, "path_PBEsol_strain_percent_and_stress_GPa": "0.0 0.01; 1.0 3.54; 2.5 8.72; 5.0 16.8; 7.5 24.1; 10.0 30.0; 12.5 34.2; 15.0 36.8; 17.5 37.0; 20.0 35.7", "path_RPBE_strain_percent_and_stress_GPa": "0.0 0.0; 1.0 3.22; 2.5 7.89; 5.0 15.1; 7.5 21.4; 10.0 26.1; 12.5 29.2; 15.0 30.5; 17.5 29.7", "at_the_highest_stress_r2SCAN": {"space_group": "C2/m (12)", "stresses_xx_yy_zz_yz_xz_xy_GPa_tension_positive": [0.0, -0.01, 35.1, 0.01, 0.0, 0.0], "bonds_in_the_cell_with_their_lengths_unstrained_and_here_ang": ["2 Zr–N: 2.29 to 2.55", "4 Zr–N: 2.29 to 2.28"], "structure": {"cell_ang": [[0.0, 2.544, 2.084], [-1.576, 0.0, 3.258], [1.576, 0.0, 3.258]], "atoms_ang": ["Zr 0.000 0.000 0.000", "N 0.000 1.272 4.300"]}}, "run_times": ["r²SCAN relaxation of the crystal, in VASP (2 atoms): 193 s on 16 vCPUs (AMD EPYC).", "r²SCAN relaxations along the path, in VASP (2 atoms): 1,494 s on 16 vCPUs (Intel Xeon).", "r²SCAN single point at the peak, and a trial of moments, in VASP (2 atoms): 515 s on 16 vCPUs (AMD EPYC).", "r²SCAN phonons and stiffness of the unstrained crystal, in VASP (32 atoms): 1,596 s on 32 vCPUs (AMD EPYC).", "r²SCAN phonons and stiffness of the strained crystal, in VASP (32 atoms): 3,453 s on 32 vCPUs (Intel Xeon).", "PBEsol relaxation of the crystal, in VASP (2 atoms): 30 s on 16 vCPUs (AMD EPYC).", "PBEsol relaxations along the path, in VASP (2 atoms): 516 s on 16 vCPUs (AMD EPYC).", "RPBE relaxation of the crystal, in VASP (2 atoms): 33 s on 16 vCPUs (AMD EPYC).", "RPBE relaxations along the path, in VASP (2 atoms): 586 s on 16 vCPUs (AMD EPYC)."]}